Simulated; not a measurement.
{"formula": "BaCrS3", "space_group": "Cm", "property": "orbital make-up of the electronic states", "method": {"name": "r²SCAN, with Löwdin's projections of the states", "program": "our DFT code", "known_error": "In our tests on 61 crystals, our DFT code and VASP agreed within 0.05 eV on a centre and 1 point on a share nine times in ten, but another choice of orbitals often changes a share by 10 to 60% of itself, and typically moves a centre by 0.1 eV, or by 0.3 for an early metal's d and 0.7 for a metal's p."}, "notes": ["Our DFT code projects the states on free atoms' orbitals, made orthogonal by Löwdin's method, and our own script averages over energy, so counts and shares are approximate.", "A shell's centre is the mean energy of the middle 80% of its filled states, over all its element's atoms, and its marks are the means around their 10% and 90% points. Its count includes its share of the bonds, so a formally empty shell has one too.", "Energies are from the Fermi level, and states are counted down to −17 eV. A shell may have gaps between its marks, so its centre is a mean and needn't be a level. Weight in a distant band can pull a mark far out, and the centre too.", "Densities of states are of both spins, and are converged to about 5%, except beside narrow peaks and in dips. Those at the Fermi level are averaged over about 0.1 eV, so beside a steep edge they take in its tail.", "The rest of the states lies in shells that aren't named, such as most elements' outer s, or in no orbital, as between the atoms. Most metals' empty p shells aren't projected on, so their neighbours' counts and shares take in part of that weight.", "The empty d shell of Ba is projected on for the shares, and not for the counts.", "The d shell of Ba is wide enough to take in part of the neighbours' states, so its weight at the Fermi level can be too high.", "These states are calculated without spin–orbit coupling, which would split Ba 5p.", "The remaining notes are on the crystal's structure and ground state.", "Without a U, r²SCAN can turn an insulating sulfide or selenide with moments into a metal, as r²SCAN did GaV₄S₈ in our tests, though most such metals had no gap in HSE06 either.", "r²SCAN can give a metal moments that are too large, or that the real one lacks, and can choose the wrong order."], "values": {"filled_shells": {"Ba 5p": {"electrons_per_atom": 6.0, "centre_eV": -12.5, "lower_mark_eV": -13.3, "upper_mark_eV": -11.7}, "Cr 3d": {"electrons_per_atom": 4.8, "centre_eV": -2.51, "lower_mark_eV": null, "upper_mark_eV": -0.6}, "S 3p": {"electrons_per_atom": 4.8, "centre_eV": -2.46, "lower_mark_eV": -4.3, "upper_mark_eV": -0.5}}, "states_at_the_fermi_level_per_eV_per_atom": 0.62, "mean_states_per_eV_per_atom_in_ranges_from_the_fermi_level": {"−1.5 to 0 eV": 0.81, "−0.3 to 0 eV": 0.63, "0 to 0.3 eV": 0.49, "0 to 1.5 eV": 0.17}, "shares_at_the_fermi_level_percent": {"S 3p": 67, "Cr 3d": 27, "Ba 5d": 4, "the rest": 2}, "states_at_the_fermi_level_per_eV_per_atom_of_its_element": {"Ba 5d": 0.11, "Cr 3d": 0.84, "S 3p": 0.7}}, "structure": {"cell": {"a": 11.788, "b": 6.566, "c": 5.801, "beta": 95.79}, "sites": [["Ba", "2a", 0, 0, 0], ["Ba", "2a", 0.3281, 0, 0.5048], ["Cr", "2a", 0.6556, 0, 0.7372], ["Cr", "2a", 0.6678, 0, 0.2656], ["S", "2a", 0.505, 0, 0.9728], ["S", "2a", 0.8236, 0, 0.5429], ["S", "4b", 0.0791, 0.2528, 0.4818], ["S", "4b", 0.2458, 0.2583, 0.0178]], "relaxed_in": "r²SCAN", "starting_structure": "a guess, made by putting other elements into another crystal's structure, and relaxing or resizing it with learned potentials"}, "ground_state": {"method": "r²SCAN", "program": "our DFT code", "energy_above_hull_meV_per_atom": 91, "magnetic_order": "ferromagnetic"}, "notes_on_the_results": {"notes": ["Part of Cr 3d lies far down, among the s bands, which pull its lower mark down to −5.8 eV, so that isn't given as a value.", "Within 1.5 eV of the Fermi level the density of states, per eV and atom and averaged over about 0.1 eV, is highest (0.95) at −0.35 eV. Unaveraged, it is under 0.002, as in a gap or a very light band, from about +0.42 to +0.72 eV.", "The remaining notes are on the crystal's structure and ground state.", "The crystal's relaxation began in space group Cmc2_1 with 10 atoms in the primitive cell, and didn't keep that symmetry."]}, "run_times": {"this_property": ["Our DFT code, r²SCAN single point with density of states, 2 runs (20 atoms, 108 k-points, 864-point k-mesh for the density of states, spin-polarised): 5.4 to 6.5 min each on 16 vCPUs (AMD EPYC).", "Of these, the runs added for the analysis of the shells (methods run: r²SCAN) used 86 vCPU-minutes.", "Of these, the runs added for the analysis of the Fermi level (methods run: r²SCAN) used 1.7 vCPU-hours.", "A calculation may also rest on runs that weren't added for it."]}}